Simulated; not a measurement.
{"series": "Defects on a site of O in orthorhombic Si2N2O, at the charge +1", "what_changes": "the guest", "about": "These values are gathered from the members' own records, and the series may have further members that aren't given here. A pair of members is compared in the methods that have both. The methods disagree on it if two put it in opposite orders, each by more than any stated margin, and it's otherwise too close to tell if one is within that margin. Signs are counted likewise. A percentage is null where the mean size is within the margin. Agreement between methods doesn't show that they're right.", "quantities": [{"quantity": "the relaxation volume with the Fermi level tied to the conduction band's edge, in Å³", "methods_and_checks": ["Plane-wave PAW DFT, from supercells' stresses, with each method on its own lattice. Against measurements, and as a share of their mean size, HSE06 missed the volumes of 12 dopants in Si, Ge, GaAs and diamond by 20% on average, the pressure shifts of 16 levels in Si, Ge, GaAs and InP by 19%, and the traceless dipoles of 6 defects in Si and diamond by 26%, with every clear sign right. Most of those levels' shifts are largely the band's own. No other host was checked, and so no oxide or nitride."], "members": [{"member": "F on a site of O", "HSE06": 8.5, "DD-r²SCAN": 8.9, "r²SCAN": 9.3}, {"member": "N on a site of O", "HSE06": 11.5, "DD-r²SCAN": 12.4, "r²SCAN": 12.1}], "agreement": {"margin": 0.7, "all methods": {"on_each_member's_sign": {"agree": 2, "disagree": 0}, "on_each_pair's_order": {"agree": 1, "disagree": 0}}, "DD-r²SCAN against HSE06": {"on_each_member's_sign": {"agree": 2, "disagree": 0}, "on_each_pair's_order": {"agree": 1, "disagree": 0}, "mean_difference": 0.65, "mean_absolute_difference_as_percent_of_the_mean_size": 6.5, "mean_absolute_difference_in_changes_between_members_as_percent_of_their_mean_size": 16.7}, "r²SCAN against HSE06": {"on_each_member's_sign": {"agree": 2, "disagree": 0}, "on_each_pair's_order": {"agree": 1, "disagree": 0}, "mean_difference": 0.7, "mean_absolute_difference_as_percent_of_the_mean_size": 7.0, "mean_absolute_difference_in_changes_between_members_as_percent_of_their_mean_size": 6.7}}}]}